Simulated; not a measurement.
{"material": "P-42₁m BaS₃(101) on Pmn2₁ Cu₂HgSiSe₄(010)", "family": "junctions of semiconductors and insulators", "design": {"substrate": "Cu2HgSiSe4", "film": "BaS3", "fit": 1}, "method": "One abrupt interface between two stoichiometric slabs in vacuum, at 0 K, with the film strained to the substrate. Indices are on the axes of each space group's standard setting. Each crystal was relaxed beforehand in r²SCAN+rVV10 in VASP. The learned potential PET-MAD ranked its faces and endings, and with D3 chose the arrangement, and but for magnetic metals and some other magnets set the film's thinning and inner displacements and each slab's far face, which DFT holds as they are. r²SCAN+rVV10 in our DFT code (PAW, 480 eV, dipole correction) relaxed up to 6 Å on each side of the interface, and the same atoms of each slab alone, for up to three pairs of endings. The values are those of the pair with the highest work of separation less the cost of its two cuts, which is the potential's less what the bare slabs gain in DFT. Band edges are those of the unstrained bulk crystals in HSE06, plus any spin–orbit shift from r²SCAN in VASP, lined up by the atoms' potentials in each slab's middle, and followed to the interface along any field there.", "check_against_measurements": {"summary": "The valence offsets were compared with published measurements on 103 pairs, whatever face was measured, and the conduction offsets on 40, many of them derived from measured gaps. They were 0.91 and 0.93 eV off (root mean square). Half of the valence offsets were within 0.38 eV, but 19 missed by over 1 eV, and the worst by 3.9 eV. Sorted afterwards, those with a face that is said to be made neutral by a partly filled plane, or with a warning of a field, did no better than predicting no change, and those with a gap of over 6 eV were about 1.2 eV off. The work and the dipole are unchecked. About a fifth of the library was added after this comparison: most of its magnets, ordered alloys and semimetals, every crystal of over 24 atoms, and those with Pr, Nd or a noble gas.", "properties": {"valence offset": {"bar": "missed, with a mean error in a change of 0.92 eV, against a bar of 0.35 and 1.76 for predicting no change", "least_change_taken_as_resolved": "0.95 eV"}, "conduction offset": {"bar": "missed, with a mean error in a change of 0.70 eV, against a bar of 0.35 and 1.42 for predicting no change", "least_change_taken_as_resolved": "0.95 eV"}}}, "warnings": ["Spin–orbit coupling may close or invert Cu₂HgSiSe₄'s gap, which these edges don't allow for, so they may be out by a few tenths of an eV.", "Nothing tests how far the two crystals would react in time, or whether this interface could be grown. Other faces, endings or oxygen contents can give very different values."], "substrate": {"formula": "Cu2HgSiSe4", "space_group": "Pmn2_1", "lattice_lengths_A": [8.003, 6.772, 6.574], "face": "(010)", "cells_in_the_ending": 1, "outer_planes_before_relaxing": "Cu₂Se₂, SiSe at 1.0 Å, HgSe at 1.3 Å", "on_the_relaxed_bare_face": "each element's outermost atom lies at a depth of 0.0 Å for Se, 0.9 Å for Cu, 1.2 Å for Si and 1.3 Å for Hg", "hse06_gap_eV": 1.04, "r2scan_rvv10_gap_without_spin_orbit_coupling_eV": 0.31, "spin_orbit_coupling_included": true, "bare_ionisation_energy_eV": 5.53, "bare_electron_affinity_eV": 4.49}, "film": {"formula": "BaS3", "space_group": "P-42_1m", "lattice_lengths_A": [6.869, 6.869, 4.164], "face": "(101)", "cells_in_the_ending": 1, "outer_planes_before_relaxing": "S, Ba at 0.6 Å, S₂ at 1.3 Å, S₂ at 1.6 Å", "on_the_relaxed_bare_face": "each element's outermost atom lies at a depth of 0.0 Å for S and 0.8 Å for Ba", "note": "The lattice lengths are the unstrained crystal's, and the bare levels the strained film's.", "hse06_gap_eV": 2.45, "r2scan_rvv10_gap_without_spin_orbit_coupling_eV": 1.77, "spin_orbit_coupling_included": true, "bare_ionisation_energy_eV": 5.05, "bare_electron_affinity_eV": 2.6}, "fit": "1 cell of BaS₃(101) on 1 of Cu₂HgSiSe₄(010), with [010] along [001], in 52.6 Å² and 112 atoms; the film is strained by −0.4% and −4.3% in the plane and +2.2% along its normal", "values": {"valence_offset_eV": 0.03, "conduction_offset_eV": 1.44, "work_of_separation_J_per_m2": 0.58, "shortest_distance_across_A": 2.23, "interface_dipole_eV": -0.46, "alignment": "between types I and II, as the two valence edges are nearly level"}, "standard_errors": {}, "definitions": {"valence_offset_eV": "The film's valence edge less the substrate's.", "conduction_offset_eV": "The film's conduction edge less the substrate's.", "work_of_separation_J_per_m2": "The energy to part the interface into two relaxed slabs, with the film still strained.", "shortest_distance_across_A": "The shortest distance between an atom of the substrate and one of the film.", "interface_dipole_eV": "How far joining raises the film's levels against the substrate's, from where a common vacuum level puts them."}, "search": ["the learned potential PET-MAD, with D3's dispersion, relaxed 32 placings, and has a work of separation of 0.59 J/m² for this one", "Cu₂HgSiSe₄ ends, before relaxing and in one cell of its face, in Cu₂Se₂, SiSe at 1.0 Å, HgSe at 1.3 Å", "BaS₃ ends, before relaxing and in one cell of its face, in S, Ba at 0.6 Å, S₂ at 1.3 Å, S₂ at 1.6 Å"], "other_endings": [], "bonding": "shortest distance across 2.23 Å (S–Cu, the film's atom first); contacts within 1.17 times their covalent radii and 0.7 Å of both atoms' shortest: S–Cu 1.9 per nm² at 2.23 Å, Ba–Se 5.7 per nm² at 3.62–3.77 Å, Ba–Cu 1.9 per nm² at 3.78 Å", "structure": {"cell_A": [[6.574, 0.0, 0.0], [0.0, 8.003, 0.0], [0.0, 0.0, 61.44]], "symbols": "Se Se Cu Cu Se Si Hg Se Se Hg Si Se Cu Cu Se Se Se Se Cu Cu Se Si Hg Se Se Hg Si Se Cu Cu Se Se Se Se Cu Cu Se Si Hg Se Se Hg Si Se Cu Cu Se Se Se Se Cu Cu Se Si Hg Se Se Hg Si Se Cu Cu Se Se S Ba S S S S Ba S S Ba S S S S Ba S S Ba S S S S Ba S S Ba S S S S Ba S S Ba S S S S Ba S S Ba S S S S Ba S", "substrate_atoms": 64, "positions_from_the_learned_potential_A": [[0.91, 2.2, 6.69], [0.91, 5.8, 6.69], [3.06, 2.07, 7.56], [3.06, 5.92, 7.56], [4.38, 4.0, 7.42], [0.09, 4.0, 7.83], [0.13, 0.01, 7.98], [3.99, 8.0, 8.12], [0.62, 4.0, 10.08], [3.29, 4.0, 9.95], [3.33, 8.0, 10.31], [1.05, 8.0, 10.51], [0.01, 2.01, 11.25], [0.01, 5.99, 11.25], [4.2, 1.81, 11.38], [4.2, 6.19, 11.38], [0.91, 2.19, 13.5], [0.91, 5.82, 13.5], [3.29, 1.99, 13.63], [3.29, 6.01, 13.63], [4.33, 4.0, 14.4], [0.05, 4.0, 14.62], [6.56, 0.0, 14.8], [3.91, 0.0, 14.81], [0.62, 4.0, 16.84], [3.28, 4.0, 16.86], [3.34, 0.0, 17.04], [1.05, 0.0, 17.26], [0.01, 2.01, 18.03], [0.01, 5.99, 18.03], [4.2, 1.81, 18.16], [4.2, 6.19, 18.16], [0.91, 2.19, 20.27], [0.91, 5.82, 20.27], [3.29, 1.99, 20.4], [3.29, 6.01, 20.4], [4.33, 4.0, 21.17], [0.05, 4.0, 21.39], [6.56, 0.0, 21.57], [3.91, 0.0, 21.58], [0.62, 4.0, 23.62], [3.28, 4.0, 23.63], [3.34, 0.0, 23.81], [1.05, 0.0, 24.03], [0.01, 2.01, 24.8], [0.01, 5.99, 24.8], [4.2, 1.81, 24.93], [4.2, 6.19, 24.93], [0.91, 2.19, 27.04], [0.91, 5.82, 27.04], [3.29, 2.03, 27.16], [3.3, 6.06, 27.18], [4.33, 4.03, 27.95], [0.05, 4.0, 28.13], [6.54, 7.98, 28.36], [3.89, 0.05, 28.37], [0.67, 4.02, 30.33], [3.35, 3.97, 30.44], [3.39, 0.04, 30.62], [1.08, 0.13, 30.87], [6.49, 2.14, 31.67], [6.41, 6.16, 30.83], [4.14, 1.82, 31.85], [4.23, 6.22, 31.68], [4.17, 5.38, 54.75], [3.02, 0.13, 53.89], [1.88, 3.16, 53.44], [6.35, 0.54, 53.35], [3.07, 4.83, 53.09], [5.13, 2.16, 53.08], [6.25, 5.06, 52.34], [0.89, 7.99, 51.69], [4.22, 7.36, 51.01], [2.99, 2.26, 50.48], [1.81, 5.19, 49.74], [6.29, 2.64, 49.71], [3.0, 6.85, 49.42], [5.11, 4.31, 49.39], [6.28, 7.26, 48.65], [0.91, 2.14, 48.09], [4.19, 1.48, 47.4], [2.99, 4.36, 46.84], [1.82, 7.32, 46.09], [6.28, 4.78, 46.05], [3.0, 0.99, 45.79], [5.11, 6.46, 45.75], [6.28, 1.41, 45.01], [0.91, 4.29, 44.45], [4.19, 3.63, 43.76], [2.99, 6.51, 43.2], [1.82, 1.46, 42.45], [6.28, 6.93, 42.41], [3.0, 3.14, 42.15], [5.11, 0.61, 42.11], [6.28, 3.56, 41.37], [0.91, 6.44, 40.81], [4.19, 5.78, 40.12], [2.99, 0.66, 39.56], [1.8, 3.63, 38.81], [6.29, 1.07, 38.79], [3.0, 5.29, 38.5], [5.09, 2.74, 38.49], [6.27, 5.69, 37.7], [0.92, 0.58, 37.17], [4.18, 7.93, 36.54], [2.99, 2.86, 35.93], [1.8, 5.78, 35.14], [6.32, 3.09, 35.17], [3.01, 7.43, 34.9], [5.15, 4.74, 34.77], [6.21, 7.77, 34.17], [0.99, 2.62, 33.56]], "relaxed_positions_A": [[0.91, 2.2, 6.69], [0.91, 5.8, 6.69], [3.06, 2.07, 7.56], [3.06, 5.92, 7.56], [4.38, 4.0, 7.42], [0.09, 4.0, 7.83], [0.13, 0.01, 7.98], [3.99, 8.0, 8.12], [0.62, 4.0, 10.08], [3.29, 4.0, 9.95], [3.33, 8.0, 10.31], [1.05, 8.0, 10.51], [0.01, 2.01, 11.25], [0.01, 5.99, 11.25], [4.2, 1.81, 11.38], [4.2, 6.19, 11.38], [0.91, 2.19, 13.5], [0.91, 5.82, 13.5], [3.29, 1.99, 13.63], [3.29, 6.01, 13.63], [4.33, 4.0, 14.4], [0.05, 4.0, 14.62], [6.56, 0.0, 14.8], [3.91, 0.0, 14.81], [0.62, 4.0, 16.84], [3.28, 4.0, 16.86], [3.34, 0.0, 17.04], [1.05, 0.0, 17.26], [0.01, 2.01, 18.03], [0.01, 5.99, 18.03], [4.2, 1.81, 18.16], [4.2, 6.19, 18.16], [0.91, 2.19, 20.27], [0.91, 5.82, 20.27], [3.29, 1.99, 20.4], [3.29, 6.01, 20.4], [4.33, 4.0, 21.17], [0.05, 4.0, 21.39], [6.56, 0.0, 21.57], [3.91, 0.0, 21.58], [0.62, 4.0, 23.62], [3.28, 4.0, 23.63], [3.34, 0.0, 23.81], [1.05, 0.0, 24.03], [0.01, 2.01, 24.8], [0.01, 5.99, 24.8], [4.2, 1.81, 24.93], [4.2, 6.19, 24.93], [0.91, 2.19, 27.04], [0.91, 5.82, 27.04], [3.29, 2.03, 27.17], [3.3, 6.04, 27.19], [4.32, 4.02, 27.97], [0.04, 4.0, 28.15], [6.56, 7.99, 28.36], [3.9, 0.05, 28.36], [0.67, 4.01, 30.34], [3.35, 3.97, 30.49], [3.39, 0.03, 30.61], [1.07, 0.12, 30.86], [6.49, 2.12, 31.66], [6.4, 6.15, 30.83], [4.15, 1.8, 31.85], [4.21, 6.21, 31.69], [4.17, 5.38, 54.75], [3.02, 0.13, 53.88], [1.88, 3.17, 53.44], [6.35, 0.54, 53.35], [3.07, 4.84, 53.09], [5.12, 2.17, 53.07], [6.25, 5.06, 52.33], [0.89, 8.0, 51.69], [4.21, 7.36, 51.01], [2.98, 2.27, 50.47], [1.8, 5.2, 49.74], [6.29, 2.64, 49.7], [3.0, 6.86, 49.41], [5.11, 4.32, 49.39], [6.28, 7.27, 48.64], [0.9, 2.14, 48.08], [4.19, 1.49, 47.39], [2.99, 4.37, 46.83], [1.81, 7.32, 46.08], [6.28, 4.78, 46.05], [3.0, 0.99, 45.78], [5.11, 6.47, 45.75], [6.28, 1.42, 45.0], [0.9, 4.3, 44.44], [4.19, 3.64, 43.75], [2.99, 6.52, 43.19], [1.81, 1.47, 42.44], [6.28, 6.93, 42.41], [3.0, 3.14, 42.14], [5.11, 0.62, 42.11], [6.28, 3.57, 41.36], [0.9, 6.45, 40.8], [4.19, 5.79, 40.11], [2.99, 0.67, 39.55], [1.81, 3.63, 38.8], [6.29, 1.07, 38.79], [3.0, 5.3, 38.49], [5.09, 2.74, 38.48], [6.28, 5.69, 37.73], [0.91, 0.59, 37.18], [4.18, 7.93, 36.55], [2.99, 2.85, 35.94], [1.82, 5.78, 35.14], [6.32, 3.11, 35.18], [3.02, 7.43, 34.9], [5.13, 4.74, 34.76], [6.24, 7.78, 34.24], [0.98, 2.62, 33.56]], "largest_force_eV_per_A": 0.064}, "run_times": ["structure search with the learned potential PET-MAD and D3 (112 atoms): 285 s on 16 vCPUs (AMD EPYC).", "r²SCAN+rVV10 potentials and edges of a bulk crystal in our DFT code, 2 runs (8 to 16 atoms): 10 to 11 s each on 16 vCPUs (AMD EPYC, Intel Xeon).", "HSE06 band edges of a bulk crystal in our DFT code, 2 runs (8 to 16 atoms): 12 to 15 s each on 16 vCPUs (AMD EPYC, Intel Xeon).", "r²SCAN+rVV10 relaxation of a slab in our DFT code, 3 runs (48 to 112 atoms): 92 to 379 s each on 16 vCPUs (Intel Xeon).", "r²SCAN+rVV10 single point of a slab in our DFT code, 3 runs (48 to 112 atoms): 53 to 217 s each on 16 vCPUs (Intel Xeon)."]}